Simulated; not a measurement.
{"formula": "FrRbTe5", "space_group": "Cm", "property": "Bader charges", "method": {"name": "r²SCAN+rVV10, with Bader's analysis of the density", "program": "our DFT code", "known_error": "In our tests on over 100 crystals, our DFT code's and VASP's mean charges of an element differed by 0.01 e in the median, and by about 0.3 e at most, in perchlorates, where our DFT code's match a calculation with all the electrons."}, "notes": ["Sites are numbered by element in the order of the structure's list, and are given only where an element's atoms differ by 0.05 e or more.", "A Bader charge is not an oxidation state: in a salt it's usually smaller, and in an alloy it also counts how the atoms share the space.", "Our own script averages the atoms' charges, and gives any maximum of the density on a bond between two like atoms of a non-metal or metalloid to those atoms.", "The values leave out spin–orbit coupling.", "The remaining notes are on the crystal's structure and ground state.", "Nearly all the compounds of Fr from which the hull is built are copies of like elements' compounds, so a missing competing phase is likelier than usual.", "Without spin–orbit coupling, a narrow gap in r²SCAN+rVV10 of a compound of Sb, Te, Hg or Tl can be too wide as well as too narrow."], "values": {"mean_charges_e": {"Fr": 0.76, "Rb": 0.81, "Te": -0.31}, "charges_of_unlike_sites_e": {"Te1": 0.05, "Te2": -0.39, "Te3": -0.42}, "mean_basin_volumes_Å3": {"Fr": 42.1, "Rb": 30.7, "Te": 42.9}}, "structure": {"cell": {"a": 12.064, "b": 9.336, "c": 5.774, "beta": 117.94}, "sites": [["Fr", "2a", 0, 0, 0], ["Rb", "2a", 0.36, 0, 0.718], ["Te", "2a", 0.6794, 0, 0.3612], ["Te", "4b", 0.0899, 0.2693, 0.6036], ["Te", "4b", 0.2745, 0.2637, 0.1271]], "relaxed_in": "r²SCAN+rVV10", "starting_structure": "a guess, made by putting other elements into another crystal's structure, with its cell estimated from like compounds, by learned potentials and a fit to DFT's volumes"}, "ground_state": {"method": "r²SCAN+rVV10", "program": "our DFT code", "energy_above_hull_meV_per_atom": 8, "magnetic_order": "none"}, "run_times": {"this_property": ["Our DFT code, r²SCAN+rVV10 single point with Bader charges (7 atoms, 147 k-points): 83 s on 4 vCPUs (Intel Xeon)."]}}